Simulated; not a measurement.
{"title": "Cu dissolved in NbO-type WN", "series": ["Cu in conducting nitrides, between the sites", "Cu in conducting nitrides, on a metal's site", "Cu in conducting nitrides, on a non-metal's site", "Guests in NbO-type WN, between the sites", "Guests in NbO-type WN, on the N site", "Guests in NbO-type WN, on the W site"], "method": "Plane-wave PAW DFT in our DFT code, in a neutral periodic cell of the ideal crystal, of fixed size, at 0 K, with no zero-point energy or spin–orbit coupling. The learned potential PET-OMat-S 1.0 proposed starting structures, and gives none of the values. r²SCAN relaxed them with quicker settings: a 2×2×2 k-mesh, a smearing of 0.2 eV, coarser grids, larger cores for a host's late metals, and plane waves that fade out around 390 eV. r²SCAN's energies are single points at those structures, on a 6×6×6 mesh (interpolated from a coarser one) with that cutoff at 510 eV and a search for lower electronic and magnetic states, and are extrapolated from a smearing of 0.1 eV to none. PBEsol, RPBE and optB86b-vdW gave single points on the coarse mesh, with spin only where r²SCAN has moments and with those structures stretched to each one's own lattice, and take r²SCAN's correction for the mesh.", "definitions": "A solution energy is that of putting one guest atom in the crystal, and is positive where that costs energy. The guest comes from face-centred cubic Cu. A removed host atom goes to a reservoir at either of two limits. Each is where the host meets that pure element (body-centred cubic W; N₂ gas) or, if that comes first, where the other element's vacancies cost nothing. Each method has its own limits, which are named as in r²SCAN. These are outer bounds, which ignore antisites, the host's other compounds and any that the guest would form. A relaxation volume is by how much the defect would swell a free crystal, from the cell's pressure. The strain energy is roughly what that swelling would take off the solution energy, and hasn't been taken off. A route's highest saddle includes the making of any vacancy, and so is its activation energy in equilibrium, along its easiest direction. Routes and sites that aren't listed aren't compared, and may be lower.", "known_errors": "These solution energies haven't been checked against measurements. Interstitials' barriers in compounds haven't been checked against measurements. In tests, a final mesh 1.6 times as dense moved 9 solution energies by 0.03 eV on average (0.9% of their size, and 0.06 eV at most). Cells of twice the size moved 15 solution energies by 0.05 eV on average (1.4% of their size, and 0.19 eV at most). VASP in our DFT code's place moved 9 solution energies by 0.01 eV on average (0.3% of their size, and 0.03 eV at most).", "doubts": ["Some of these results are doubtful; see the notes after them."], "host": {"name": "NbO-type WN", "structure": "NbO type, which is rock salt with ordered vacancies on a quarter of both sites", "space_group": "Pm-3m (221)", "r²SCAN lattice constants, Å": [4.101, 4.101, 4.101], "r²SCAN bulk modulus, GPa": 371, "supercell": "96 sites, at least 11.6 Å from their images", "formation energy, eV per atom": {"r²SCAN": -0.48, "PBEsol": -0.55, "RPBE": -0.24, "optB86b-vdW": -0.54}, "r²SCAN mean Bader charges, e": {"W": 1.51, "N": -1.51}, "r²SCAN chemical potentials, in eV from the pure elements'": {"W-rich": {"W": 0.0, "N": -0.96}, "N-rich": {"W": -0.96, "N": 0.0}}}, "sites": {"on the W site": {"solution energy, eV": {"against pure W": {"r²SCAN": 3.07, "PBEsol": 3.21, "RPBE": 2.94, "optB86b-vdW": 3.11}, "W-rich": {"r²SCAN": 3.07, "PBEsol": 3.21, "RPBE": 2.94, "optB86b-vdW": 3.11}, "N-rich": {"r²SCAN": 2.11, "PBEsol": 2.12, "RPBE": 2.46, "optB86b-vdW": 2.02}}, "agreement": "r²SCAN, PBEsol, RPBE and optB86b-vdW put its value against pure W from 2.94 to 3.21 eV, a spread of 9% of r²SCAN's value.", "in r²SCAN": {"guest's nearest atoms' distances, Å": {"N": [2.08, 2.08, 2.1, 2.1]}, "guest's Bader charge, e": 0.6, "guest's Bader volume, Å³": 9.9, "guest's moment, μB": 0.0, "relaxation volume, Å³": -1.5, "those distances in the perfect crystal, Å": {"N": [2.05, 2.05, 2.05, 2.05]}, "guest's distance from the site, Å": 0.0, "largest move of a host atom, Å": 0.08, "strain energy of the fixed cell, eV": 0.0, "atoms around the guest (x y z from it, Å)": "N 2.08 0.00 0.00; N -2.08 0.00 0.00; N 0.00 0.00 -2.10; N 0.00 0.00 2.10; W 2.08 1.98 0.00; W -2.08 -1.98 0.00; W -2.08 1.98 0.00; W 2.08 -1.98 0.00; W 0.00 1.99 -2.09; W 0.00 -1.99 -2.09; W 0.00 1.99 2.10; W 0.00 -1.99 2.10"}}, "on the N site": {"solution energy, eV": {"against pure N": {"r²SCAN": 3.4, "PBEsol": 3.44, "RPBE": 2.93, "optB86b-vdW": 3.48}, "W-rich": {"r²SCAN": 2.44, "PBEsol": 2.35, "RPBE": 2.46, "optB86b-vdW": 2.39}, "N-rich": {"r²SCAN": 3.4, "PBEsol": 3.44, "RPBE": 2.93, "optB86b-vdW": 3.48}}, "agreement": "r²SCAN, PBEsol, RPBE and optB86b-vdW put its value against pure N from 2.93 to 3.48 eV, a spread of 16% of r²SCAN's value.", "in r²SCAN": {"guest's nearest atoms' distances, Å": {"N": [2.21, 2.21, 2.21, 2.21], "W": [2.55, 2.55, 2.55, 2.55]}, "guest's Bader charge, e": 0.04, "guest's Bader volume, Å³": 11.2, "guest's moment, μB": 0.0, "relaxation volume, Å³": 5.5, "those distances in the perfect crystal, Å": {"W": [2.05, 2.05, 2.05, 2.05]}, "guest's distance from the site, Å": 1.23, "largest move of a host atom, Å": 0.16, "strain energy of the fixed cell, eV": 0.03, "atoms around the guest (x y z from it, Å)": "N 0.00 2.05 -0.82; N 2.05 0.00 -0.82; N -2.05 0.00 -0.82; N 0.00 -2.05 -0.82; W 0.00 2.20 1.29; W 2.20 0.00 1.29; W 0.00 -2.20 1.29; W -2.20 0.00 1.29; N 0.00 0.00 -2.87; W 2.07 2.07 -0.80; W -2.07 2.07 -0.80; W 2.07 -2.07 -0.80; W -2.07 -2.07 -0.80"}}, "added, as an interstitial": {"solution energy, eV": {"r²SCAN": 2.47, "PBEsol": 2.38, "RPBE": 2.67, "optB86b-vdW": 2.41}, "agreement": "r²SCAN, PBEsol, RPBE and optB86b-vdW put it from 2.38 to 2.67 eV, a spread of 12% of r²SCAN's value.", "in r²SCAN": {"form": "The guest lies off the sites, 2.04 Å from the nearest.", "guest's nearest atoms' distances, Å": {"N": [2.1, 2.1, 2.1, 2.1, 2.11, 2.11]}, "guest's Bader charge, e": 0.83, "guest's Bader volume, Å³": 7.8, "guest's moment, μB": 0.0, "relaxation volume, Å³": 6.4, "atoms around the guest (x y z from it, Å)": "N 0.00 -2.10 0.00; N 2.10 0.01 0.01; N 0.00 0.01 -2.10; N -2.10 0.01 0.01; N 0.00 0.01 2.11; N 0.00 2.11 0.00; W 0.00 -2.02 2.09; W 2.03 0.01 -2.09; W -2.04 0.01 -2.08; W 0.00 2.04 2.09; W 2.08 -2.07 0.00; W -2.09 -2.08 0.00; W 2.08 2.09 0.00; W -2.09 2.09 0.00; W 0.00 -2.12 -2.08; W 2.13 0.01 2.08; W -2.14 0.01 2.08; W 0.00 2.14 -2.08", "strain energy of the fixed cell, eV": 0.04}}}, "compared": {"W-rich": {"lowest of these sites": {"r²SCAN": "N site", "PBEsol": "N site", "RPBE": "N site", "optB86b-vdW": "N site"}, "each route's highest saddle over the guest on its lowest site, eV": {"as an interstitial": {"r²SCAN": 4.16, "PBEsol": 4.2, "RPBE": 4.04, "optB86b-vdW": 3.97}}}, "N-rich": {"lowest of these sites": {"r²SCAN": "W site", "PBEsol": "W site", "RPBE": "W site", "optB86b-vdW": "W site"}, "each route's highest saddle over the guest on its lowest site, eV": {"as an interstitial": {"r²SCAN": 4.49, "PBEsol": 4.43, "RPBE": 4.04, "optB86b-vdW": 4.34}}}}, "notes_on_the_results": {"doubts": ["The route as an interstitial has doubts, which its own record lists."]}, "run_times": ["r²SCAN relaxation of the perfect supercell, in our DFT code (96 atoms): 46 s on 16 vCPUs (AMD EPYC).", "r²SCAN single points at the full cutoff, on the fine mesh with a search for lower electronic states, and on the coarse mesh, in our DFT code, 6 runs (96 to 97 atoms): 545 to 797 s each on 16 vCPUs (AMD EPYC).", "single points in PBEsol, RPBE, optB86b-vdW, in our DFT code, 4 runs (96 to 97 atoms): 84 to 271 s each on 8 vCPUs (AMD EPYC).", "relaxations of a reference crystal or molecule in each functional, in our DFT code, 8 runs (1 to 6 atoms): 6 to 14 s each on 8 vCPUs (AMD EPYC).", "a search for single sites' forms with the learned potential PET-OMat-S 1.0, which only proposes structures, 2 runs (96 atoms): 82 to 107 s each on 4 vCPUs (AMD EPYC).", "r²SCAN relaxations of one site, in our DFT code, 2 runs (96 atoms): 41 to 53 s each on 8 vCPUs (AMD EPYC).", "a search for forms and paths with the learned potential PET-OMat-S 1.0, which only proposes structures (97 atoms): 846 s on 8 vCPUs (AMD EPYC).", "a stretch of the search for the lowest path, which is many r²SCAN relaxations and elastic bands, in our DFT code, 5 runs (97 atoms): 378 to 2,875 s each on 16 vCPUs (AMD EPYC).", "a search for forms and paths with the learned potential PET-MAD-S 1.6, which only proposes structures (97 atoms): 4,303 s on 8 vCPUs (AMD EPYC).", "single points in HSE06, in our DFT code (97 atoms): 41 s on one H100."]}